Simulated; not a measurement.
{"formula": "Rb3(B12H12)At", "space_group": "R-3m", "property": "Bader charges", "method": {"name": "r²SCAN, with Bader's analysis of the density", "program": "our DFT code", "known_error": "In our tests on over 100 crystals, our DFT code's and VASP's mean charges of an element differed by 0.01 e in the median, and by about 0.3 e at most, in perchlorates, where our DFT code's match a calculation with all the electrons."}, "notes": ["A Bader charge is not an oxidation state: in a salt it's usually smaller, and in an alloy it also counts how the atoms share the space.", "Our own script averages the atoms' charges, and gives any maximum of the density on a bond between two like atoms of a non-metal or metalloid to those atoms.", "The values leave out spin–orbit coupling.", "The remaining notes are on the crystal's structure and ground state.", "Nearly all the compounds of At from which the hull is built are copies of like elements' compounds, so a missing competing phase is likelier than usual.", "Spin–orbit coupling, left out unless a result names it, is strong in At. In our r²SCAN tests it raised four astatides' formation energies by 0.2 eV per At atom, lowered KAtF₄'s by as much, and narrowed the astatides' gaps by up to 0.9 eV.", "The gap in r²SCAN is typically 20 to 30% too narrow, by our tests.", "With spin–orbit coupling a gap in r²SCAN is usually too narrow, so it needn't be nearer the real one than the gap without."], "values": {"mean_charges_e": {"Rb": 0.87, "B": 0.5, "H": -0.66, "At": -0.75}, "mean_basin_volumes_Å3": {"Rb": 29.3, "B": 6.8, "H": 11.6, "At": 55.7}}, "structure": {"cell": {"a": 10.507, "c": 11.559}, "sites": [["Rb", "9d", 0.5, 0, 0.5], ["B", "18h", 0.0563, 0.9437, 0.3837], ["B", "18h", 0.0912, 0.9088, 0.5275], ["H", "18h", 0.0964, 0.9036, 0.3015], ["H", "18h", 0.1559, 0.8441, 0.5478], ["At", "3a", 0, 0, 0]], "relaxed_in": "r²SCAN", "starting_structure": "a guess, made by putting other elements into another crystal's structure, with its cell estimated from like compounds, by learned potentials and a fit to DFT's volumes"}, "ground_state": {"method": "r²SCAN", "program": "our DFT code", "energy_above_hull_meV_per_atom": 6, "magnetic_order": "none"}, "run_times": {"this_property": ["Our DFT code, r²SCAN single point with Bader charges (28 atoms, 112 k-points): 71 s on 4 vCPUs (Intel Xeon)."]}}